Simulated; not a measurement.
{"series": "N replaced by 3 Cl (1/3 for each (1×1) cell), on bare (10-10) faces of the class: nitride", "what_changes": "the material, and with it the slab's cell and thickness", "about": "These values are gathered from the members' own records, and the series may have further members that aren't given here. A pair of members is compared in the methods that have both. The methods disagree on it if two put it in opposite orders, each by more than any stated margin, and it's otherwise too close to tell if one is within that margin. Signs are counted likewise. A percentage is null where the mean size is within the margin. Agreement between methods doesn't show that they're right.", "quantities": [{"quantity": "the mean energy of N(surface) + 3 HCl(g) → 3 Cl(surface) + NH₃(g), in eV", "methods_and_checks": ["r²SCAN+rVV10, on the lowest structures that a search on learned potentials and DFT's relaxations found. A mean or a change counts from the starting surface. RPBE, rev-vdW-DF2 and HSE06 are single points on the r²SCAN+rVV10 structures and lattice, and of those only rev-vdW-DF2 has dispersion. The cell keeps the untreated lattice, so a modified layer can be strained. Energies have no zero-point, thermal or spin–orbit terms, and none is a barrier. These values haven't been checked against measurements."], "members": [{"member": "bare AlN(10-10), at 2.2 per nm²", "note": "Back bonds broken in the cell, besides those of the atoms that were exchanged: 0. Added atoms that lie beneath a neighbour: 0. Atoms other than H, N, O, S and halogens that lie over 1.2 Å from the starting places that they best match: 1 Al (up to 1.2 Å). New bonds among the surface's own atoms: 2 Al–N.", "r²SCAN+rVV10": -5.14, "RPBE": -3.94, "rev-vdW-DF2": -4.71, "HSE06": -4.62}, {"member": "bare GaN(10-10), at 2.0 per nm²", "note": "Back bonds broken in the cell, besides those of the atoms that were exchanged: 0. Added atoms that lie beneath a neighbour: 0. Atoms other than H, N, O, S and halogens that lie over 1.2 Å from the starting places that they best match: 2 Ga (up to 1.3 Å). New bonds among the surface's own atoms: 2 Ga–N.", "r²SCAN+rVV10": -4.38, "RPBE": -3.16, "rev-vdW-DF2": -3.91, "HSE06": -3.88}], "agreement": {"margin": 0.03, "all methods": {"on_each_member's_sign": {"agree": 2, "disagree": 0}, "on_each_pair's_order": {"agree": 1, "disagree": 0}}, "RPBE against r²SCAN+rVV10": {"on_each_member's_sign": {"agree": 2, "disagree": 0}, "on_each_pair's_order": {"agree": 1, "disagree": 0}, "mean_difference": 1.21, "mean_absolute_difference_as_percent_of_the_mean_size": 25.4, "mean_absolute_difference_in_changes_between_members_as_percent_of_their_mean_size": 2.6}, "rev-vdW-DF2 against r²SCAN+rVV10": {"on_each_member's_sign": {"agree": 2, "disagree": 0}, "on_each_pair's_order": {"agree": 1, "disagree": 0}, "mean_difference": 0.45, "mean_absolute_difference_as_percent_of_the_mean_size": 9.5, "mean_absolute_difference_in_changes_between_members_as_percent_of_their_mean_size": 5.3}, "HSE06 against r²SCAN+rVV10": {"on_each_member's_sign": {"agree": 2, "disagree": 0}, "on_each_pair's_order": {"agree": 1, "disagree": 0}, "mean_difference": 0.51, "mean_absolute_difference_as_percent_of_the_mean_size": 10.7, "mean_absolute_difference_in_changes_between_members_as_percent_of_their_mean_size": 2.6}}}, {"quantity": "the rise of the vacuum level over the slab's inside, in eV", "methods_and_checks": ["r²SCAN+rVV10, on the lowest structures that a search on learned potentials and DFT's relaxations found. A mean or a change counts from the starting surface. RPBE, rev-vdW-DF2 and HSE06 are single points on the r²SCAN+rVV10 structures and lattice, and of those only rev-vdW-DF2 has dispersion. The cell keeps the untreated lattice, so a modified layer can be strained. Energies have no zero-point, thermal or spin–orbit terms, and none is a barrier. These values haven't been checked against measurements. A rebuilt layer's shift of levels depends on the structure that its search ended in, which all the methods share. In 76 such layers a second search moved it by a mean 22% (0.24 eV) in r²SCAN+rVV10, and by up to 2 eV, with a change of sign. It moved 78 plain overlayers' shifts by a mean 4%, and seven of those by 0.05 to 0.5 eV."], "members": [{"member": "bare AlN(10-10), at 2.2 per nm²", "r²SCAN+rVV10": 1.76, "RPBE": 1.75, "rev-vdW-DF2": 1.64, "HSE06": 1.89}, {"member": "bare GaN(10-10), at 2.0 per nm²", "r²SCAN+rVV10": 1.96, "RPBE": 1.97, "rev-vdW-DF2": 1.81, "HSE06": 2.13}], "agreement": {"margin": 0.03, "all methods": {"on_each_member's_sign": {"agree": 2, "disagree": 0}, "on_each_pair's_order": {"agree": 1, "disagree": 0}}, "RPBE against r²SCAN+rVV10": {"on_each_member's_sign": {"agree": 2, "disagree": 0}, "on_each_pair's_order": {"agree": 1, "disagree": 0}, "mean_difference": 0.0, "mean_absolute_difference_as_percent_of_the_mean_size": 0.5, "mean_absolute_difference_in_changes_between_members_as_percent_of_their_mean_size": 10.0}, "rev-vdW-DF2 against r²SCAN+rVV10": {"on_each_member's_sign": {"agree": 2, "disagree": 0}, "on_each_pair's_order": {"agree": 1, "disagree": 0}, "mean_difference": -0.135, "mean_absolute_difference_as_percent_of_the_mean_size": 7.3, "mean_absolute_difference_in_changes_between_members_as_percent_of_their_mean_size": 15.0}, "HSE06 against r²SCAN+rVV10": {"on_each_member's_sign": {"agree": 2, "disagree": 0}, "on_each_pair's_order": {"agree": 1, "disagree": 0}, "mean_difference": 0.15, "mean_absolute_difference_as_percent_of_the_mean_size": 8.1, "mean_absolute_difference_in_changes_between_members_as_percent_of_their_mean_size": 20.0}}}]}